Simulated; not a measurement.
{"formula": "LuYO3", "space_group": "C2", "property": "Bader charges", "method": {"name": "r²SCAN, with Bader's analysis of the density", "program": "our DFT code", "known_error": "In our tests on over 100 crystals, our DFT code's and VASP's mean charges of an element differed by 0.01 e in the median, and by about 0.3 e at most, in perchlorates, where our DFT code's match a calculation with all the electrons."}, "notes": ["A Bader charge is not an oxidation state: in a salt it's usually smaller, and in an alloy it also counts how the atoms share the space.", "Our own script averages the atoms' charges, and gives any maximum of the density on a bond between two like atoms of a non-metal or metalloid to those atoms.", "The remaining notes are on the crystal's structure and ground state.", "The gap in r²SCAN is typically 20 to 30% too narrow, by our tests."], "values": {"mean_charges_e": {"Lu": 2.18, "Y": 2.21, "O": -1.46}, "mean_basin_volumes_Å3": {"Lu": 12.4, "Y": 12.8, "O": 15.6}}, "structure": {"cell": {"a": 14.822, "b": 10.485, "c": 10.481, "beta": 135}, "sites": [["Lu", "2a", 0, 0, 0], ["Lu", "2a", 0, 0.4987, 0], ["Lu", "4c", 0.2181, 0.4671, 0.9683], ["Lu", "4c", 0.249, 0.2171, 0.2156], ["Lu", "4c", 0.2491, 0.717, 0.2806], ["Y", "2b", 0, 0.4357, 0.5], ["Y", "2b", 0, 0.9343, 0.5], ["Y", "4c", 0.0009, 0.217, 0.7515], ["Y", "4c", 0.0024, 0.7175, 0.7549], ["Y", "4c", 0.2187, 0.9671, 0.4684], ["O", "4c", 0.0994, 0.3477, 0.9925], ["O", "4c", 0.0989, 0.8472, 0.2039], ["O", "4c", 0.101, 0.0886, 0.4936], ["O", "4c", 0.1016, 0.5882, 0.7109], ["O", "4c", 0.1278, 0.5756, 0.2768], ["O", "4c", 0.1299, 0.3566, 0.4793], ["O", "4c", 0.1302, 0.0733, 0.9791], ["O", "4c", 0.1323, 0.8589, 0.785], ["O", "4c", 0.1407, 0.1195, 0.2578], ["O", "4c", 0.1422, 0.8123, 0.5228], ["O", "4c", 0.1442, 0.616, 0.0255], ["O", "4c", 0.1454, 0.316, 0.7663]], "relaxed_in": "r²SCAN", "starting_structure": "a guess, made by putting other elements into another crystal's structure, and relaxing or resizing it with learned potentials"}, "ground_state": {"method": "r²SCAN", "program": "our DFT code", "energy_above_hull_meV_per_atom": 3, "magnetic_order": "none"}, "run_times": {"this_property": ["Our DFT code, r²SCAN single point with Bader charges (40 atoms, 4×4×4 k-mesh): 56 s on 16 vCPUs (AMD EPYC)."]}}